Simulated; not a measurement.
{"formula": "Ra2CuO2Br", "space_group": "R-3m", "property": "effective masses", "method": {"name": "r²SCAN+rVV10 without spin–orbit coupling or phonons, as the bare bands' conductivity masses, averaged over each edge's carriers at 300 K", "program": "The DFT code and BoltzTraP2 26.3.1"}, "notes": ["A carrier's mass is the harmonic mean over directions.", "The distance to the next band is the least at one k-point, among the states within 0.1 eV of the edge.", "Spin–orbit coupling on its heavy atoms can change the masses markedly.", "Values are capped at 50 mₑ. A heavier mass is only rough, and the interpolation's noise can make it far too light.", "Coordinates of k are in the reciprocal axes of the conventional cell.", "The remaining notes are on the crystal's structure and ground state.", "Nearly all the compounds of Ra from which the hull is built are copies of like elements' compounds, so a missing competing phase is likelier than usual.", "r²SCAN+rVV10 puts Cu's and Ag's filled d levels too high, so such a compound's gap is typically 0.8 to 1.5 eV too narrow, and can close."], "caution": "Some of these results are doubtful; see the notes after them.", "values": {"electron_mass_mₑ": 0.52, "electron_masses_by_direction_mₑ": {"in the ab plane": 0.55, "along c": 0.48}, "electron_density_of_states_mass_mₑ": 0.51, "effective_density_of_conduction_states_at_300_K_per_cm3": 9.3e+18, "conduction_bottom_at": "Γ", "distance_to_the_next_conduction_band_eV": 1.35, "hole_mass_mₑ": 10, "hole_masses_by_direction_mₑ": {"in the ab plane": 7.1, "along c": "over 50"}, "hole_density_of_states_mass_mₑ": 18, "effective_density_of_valence_states_at_300_K_per_cm3": 1.9e+21, "valence_top_at": "zone-boundary point k = (0.5, 0, 0.5)", "distance_to_the_next_valence_band_eV": 0.0}, "structure": {"cell": {"a": 4.425, "c": 29.529}, "sites": [["Ra", "6c", 0, 0, 0.2491], ["Cu", "3a", 0, 0, 0], ["O", "6c", 0, 0, 0.0604], ["Br", "3b", 0, 0, 0.5]], "relaxed_in": "r²SCAN+rVV10", "starting_structure": "a guess, made by putting other elements into another crystal's structure, with its cell estimated from like compounds, by learned potentials and a fit to DFT's volumes"}, "ground_state": {"method": "r²SCAN+rVV10", "program": "dft", "energy_above_hull_meV_per_atom": 0, "magnetic_order": "none"}, "notes_on_the_results": {"notes": ["Holes, whose edge lies at the zone-boundary point k = (0.5, 0, 0.5): 7.07 mₑ in the ab plane and 63 along c, with a harmonic mean of 10.0. Their density-of-states mass, with all bands and valleys, is 18.1 mₑ. At the edge's own wavevector, the next band lies 0.20 eV lower. Among the states within 0.1 eV of the edge, that vertical distance falls to zero."], "on_the_method": {"known_error": "We have no test on bands as narrow as its holes', whose masses depend strongly on the functional, and whose real carriers often hop as small polarons, while in our tests the electrons' masses of 12 semiconductors were 8% off HSE06's."}}, "run_times": {"this_property": ["r²SCAN+rVV10 single point with band energies, 2 runs (6 atoms, 50 k-points): 10 s (bands at 48 k-points) and 13 s (bands at 51 k-points) on 4 vCPUs (AMD EPYC).", "r²SCAN+rVV10 single point with band energies, 3 runs (6 atoms, 50 k-points): from 13 s (bands at 190 k-points) to 20 s (bands at 320 k-points) on 16 vCPUs (Intel Xeon), summing to 52 s.", "BoltzTraP2, band interpolation and Boltzmann transport (6 atoms, 3 bands, 257 irreducible k-points): 5 s on 4 vCPUs (AMD EPYC).", "Together these used 16 vCPU-minutes."]}}